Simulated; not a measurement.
{"formula": "Ac2H5", "space_group": "I4_1/amd", "property": "Bader charges", "method": {"name": "r²SCAN, with Bader's analysis of the density", "program": "our DFT code", "known_error": "In our tests on over 100 crystals, our DFT code's and VASP's mean charges of an element differed by 0.01 e in the median, and by about 0.3 e at most, in perchlorates, where our DFT code's match a calculation with all the electrons."}, "notes": ["Sites are numbered by element in the order of the structure's list, and are given only where an element's atoms differ by 0.05 e or more.", "A Bader charge is not an oxidation state: in a salt it's usually smaller, and in an alloy it also counts how the atoms share the space.", "Our own script averages the atoms' charges, and gives any maximum of the density on a bond between two like atoms of a non-metal or metalloid to those atoms.", "Electrons between the atoms, as in an electride, count as an atom's unless the density has a maximum there.", "The values leave out spin–orbit coupling."], "values": {"mean_charges_e": {"Ac": 1.85, "H": -0.74}, "charges_of_unlike_sites_e": {"H1": -0.64, "H2": -0.76}, "mean_basin_volumes_Å3": {"Ac": 25.4, "H": 10.0}}, "structure": {"origin_choice": 2, "cell": {"a": 5.813, "c": 11.938}, "sites": [["Ac", "8e", 0, 0.25, 0.1221], ["H", "4a", 0, 0.75, 0.125], ["H", "16f", 0.2657, 0, 0]], "relaxed_in": "r²SCAN", "starting_structure": "a guess, made by putting other elements into another crystal's structure, and relaxing or resizing it with learned potentials"}, "ground_state": {"method": "r²SCAN", "program": "our DFT code", "energy_above_hull_meV_per_atom": 1, "magnetic_order": "none"}, "run_times": {"this_property": ["Our DFT code, r²SCAN single point with Bader charges (14 atoms, 432 k-points): 25 s on 4 vCPUs (Intel Xeon)."]}}